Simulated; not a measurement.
{"formula": "La2TcO5", "space_group": "I4/m", "property": "magnetic ground state among collinear orders", "method": {"name": "r²SCAN", "program": "dft", "known_error": "On insulators without a U in our tests, it told rightly whether a magnet has a net moment or is an antiferromagnet in 124 of 135, missed measured ordered moments by 0.4 μB on average, and gave an order to 9 of 22 that really have none. Its competing phases and elements may have used any of our builds. Put on one zero, their energies agreed within 0.13 meV per atom in nine of ten, but about one magnetic run in fifty ended in another state."}, "structure": {"cell": {"a": 8.953, "c": 5.957}, "sites": [["La", "8h", 0.1033, 0.3156, 0], ["Tc", "4e", 0, 0, 0.3166], ["O", "4d", 0, 0.5, 0.25], ["O", "16i", 0.0948, 0.8139, 0.2466]], "relaxed_in": "r²SCAN", "starting_structure": "a guess, made by putting other elements into another crystal's structure, and relaxing or resizing it with learned potentials"}, "values": {"magnetic_order": "none", "kind_of_order_is_decided_in_this_method": true, "net_moment_μB_per_formula_unit": 0.0}, "ground_state": {"method": "r²SCAN", "program": "dft", "energy_above_hull_meV_per_atom": 0}, "notes_on_the_results": {"notes": ["No lower state came from starting with parallel or opposed spins.", "At its size, the gap in r²SCAN is typically 20 to 40% too narrow, by our tests, and can be under half the real one."]}}